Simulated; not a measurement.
{"formula": "Mg2NiGe2", "space_group": "C2/m", "property": "plasma frequency and Fermi velocity", "method": {"name": "r²SCAN", "program": "The DFT code and BoltzTraP2 26.3.1", "known_error": "In our tests on 28 metals, its plasma frequencies missed the measured ones by 13% in the median and were mostly too high, most of all in the magnets Fe and FeSn, at 1.7 and 2.6 times the measured."}, "notes": ["BoltzTraP2 interpolated the bands from 1806 irreducible k-points. The sums over the Fermi surface are at 300 K, without spin–orbit coupling. The plasma frequency is Drude's, unscreened. All electrons are taken to have one mean free path λ, which isn't calculated. Correlations that make electrons heavier are left out."], "structure": {"cell": {"a": 9.639, "b": 4.082, "c": 9.583, "beta": 117.08}, "sites": [["Mg", "4i", 0.0035, 0, 0.3296], ["Mg", "4i", 0.1874, 0, 0.1096], ["Ni", "4i", 0.2779, 0, 0.6485], ["Ge", "4i", 0.35, 0, 0.4362], ["Ge", "4i", 0.4788, 0, 0.1211]], "relaxed_in": "r²SCAN", "starting_structure": "a guess, made by putting other elements into a known structure and scaling its cell"}, "values": {"plasma_frequency_eV": 4.73, "rms_fermi_velocity_1e5_m_per_s": 6.97, "resistivity_times_mean_free_path_1e-16_ohm_m2": 16.3, "lowest_plasma_frequency_eV": 3.61, "highest_plasma_frequency_eV": 5.69, "resistivity_times_mean_free_path_along_best_axis_1e-16_ohm_m2": 11.9, "resistivity_times_mean_free_path_along_worst_axis_1e-16_ohm_m2": 25.0}, "ground_state": {"method": "r²SCAN", "program": "dft", "energy_above_hull_meV_per_atom": 37, "magnetic_order": "none"}, "notes_on_the_results": {"notes": ["The plasma frequency is 5.69 eV along b, 4.66 at 14° from the normal to the bc plane and 3.61 at 14° from c, with a root mean square of 4.73. On their own k-mesh, these sums have 0.30 states per eV and atom at the Fermi level.", "The resistivity times λ is 11.9 × 10⁻¹⁶ Ω m² along b, 16.6 at 18° from the normal to the bc plane and 25.0 at 18° from c, with a harmonic mean of 16.3.", "The remaining notes are on the crystal's structure and ground state.", "The crystal's relaxation began in space group P-1 with 10 atoms in the primitive cell, and ended within 0.03 Å of the higher symmetry of space group C2/m."]}, "run_times": {"this_property": ["r²SCAN single point with band energies, 5 runs (10 atoms, 288 k-points): from 12 s (bands at 244 k-points) to 28 s (bands at 1,806 k-points) on 16 vCPUs, summing to 92 s.", "BoltzTraP2, band interpolation and Boltzmann transport, 3 runs (10 atoms, 5 bands): from 6 s (244 irreducible k-points) to 16 s (1,806 irreducible k-points) on 4 vCPUs (Intel Xeon), summing to 29 s.", "Together these used 26 vCPU-minutes."]}}